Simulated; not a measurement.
{"series": "added HX (4.3 per nm², or 2/3 for each (1×1) cell of the unreconstructed face), on bare AlN(10-10)", "what_changes": "the halogen X", "about": "These values are gathered from the members' own records, and the series may have further members that aren't given here. A pair of members is compared in the methods that have both. The methods disagree on it if two put it in opposite orders, each by more than any stated margin, and it's otherwise too close to tell if one is within that margin. Signs are counted likewise. A percentage is null where the mean size is within the margin. Agreement between methods doesn't show that they're right.", "quantities": [{"quantity": "the mean energy of HX(g) → HX(surface, split or whole), in eV", "methods_and_checks": ["r²SCAN+rVV10, on the lowest structures that a search on learned potentials and DFT's relaxations found. A mean or a change counts from the starting surface. RPBE, rev-vdW-DF2 and HSE06 are single points on the r²SCAN+rVV10 structures and lattice, and of those only rev-vdW-DF2 has dispersion. The cell keeps the untreated lattice, so a modified layer can be strained. Energies have no zero-point, thermal or spin–orbit terms, and none is a barrier. These values haven't been checked against measurements."], "members": [{"member": "F", "note": "The added atoms lie on the surface, and break none of its back bonds. Still whole: 0 of the 4 HF.", "r²SCAN+rVV10": -3.81, "RPBE": -3.23, "rev-vdW-DF2": -3.54, "HSE06": -3.58}, {"member": "Cl", "note": "The added atoms lie on the surface, and break none of its back bonds. Still whole: 0 of the 4 HCl.", "r²SCAN+rVV10": -3.58, "RPBE": -2.9, "rev-vdW-DF2": -3.32, "HSE06": -3.32}, {"member": "Br", "note": "The added atoms lie on the surface, and break none of its back bonds. Still whole: 0 of the 4 HBr.", "r²SCAN+rVV10": -3.59, "RPBE": -2.87, "rev-vdW-DF2": -3.33, "HSE06": -3.31}], "agreement": {"margin": 0.03, "all methods": {"on_each_member's_sign": {"agree": 3, "disagree": 0}, "on_each_pair's_order": {"agree": 2, "disagree": 0, "too_close_to_tell": 1}}, "RPBE against r²SCAN+rVV10": {"on_each_member's_sign": {"agree": 3, "disagree": 0}, "on_each_pair's_order": {"agree": 2, "disagree": 0, "too_close_to_tell": 1}, "mean_difference": 0.66, "mean_absolute_difference_as_percent_of_the_mean_size": 18.0, "mean_absolute_difference_in_changes_between_members_as_percent_of_their_mean_size": 60.9}, "rev-vdW-DF2 against r²SCAN+rVV10": {"on_each_member's_sign": {"agree": 3, "disagree": 0}, "on_each_pair's_order": {"agree": 2, "disagree": 0, "too_close_to_tell": 1}, "mean_difference": 0.263, "mean_absolute_difference_as_percent_of_the_mean_size": 7.2, "mean_absolute_difference_in_changes_between_members_as_percent_of_their_mean_size": 4.3}, "HSE06 against r²SCAN+rVV10": {"on_each_member's_sign": {"agree": 3, "disagree": 0}, "on_each_pair's_order": {"agree": 2, "disagree": 0, "too_close_to_tell": 1}, "mean_difference": 0.257, "mean_absolute_difference_as_percent_of_the_mean_size": 7.0, "mean_absolute_difference_in_changes_between_members_as_percent_of_their_mean_size": 21.7}}}, {"quantity": "the rise of the vacuum level over the slab's inside, in eV", "methods_and_checks": ["r²SCAN+rVV10, on the lowest structures that a search on learned potentials and DFT's relaxations found. A mean or a change counts from the starting surface. RPBE, rev-vdW-DF2 and HSE06 are single points on the r²SCAN+rVV10 structures and lattice, and of those only rev-vdW-DF2 has dispersion. The cell keeps the untreated lattice, so a modified layer can be strained. Energies have no zero-point, thermal or spin–orbit terms, and none is a barrier. These values haven't been checked against measurements."], "members": [{"member": "F", "r²SCAN+rVV10": 1.56, "RPBE": 1.55, "rev-vdW-DF2": 1.47, "HSE06": 1.68}, {"member": "Cl", "r²SCAN+rVV10": 1.67, "RPBE": 1.67, "rev-vdW-DF2": 1.55, "HSE06": 1.79}, {"member": "Br", "r²SCAN+rVV10": 1.56, "RPBE": 1.53, "rev-vdW-DF2": 1.4, "HSE06": 1.67}], "agreement": {"margin": 0.03, "all methods": {"on_each_member's_sign": {"agree": 3, "disagree": 0}, "on_each_pair's_order": {"agree": 2, "disagree": 0, "too_close_to_tell": 1}}, "RPBE against r²SCAN+rVV10": {"on_each_member's_sign": {"agree": 3, "disagree": 0}, "on_each_pair's_order": {"agree": 2, "disagree": 0, "too_close_to_tell": 1}, "mean_difference": -0.0133, "mean_absolute_difference_as_percent_of_the_mean_size": 0.8, "mean_absolute_difference_in_changes_between_members_as_percent_of_their_mean_size": 27.3}, "rev-vdW-DF2 against r²SCAN+rVV10": {"on_each_member's_sign": {"agree": 3, "disagree": 0}, "on_each_pair's_order": {"agree": 2, "disagree": 0, "too_close_to_tell": 1}, "mean_difference": -0.123, "mean_absolute_difference_as_percent_of_the_mean_size": 7.7, "mean_absolute_difference_in_changes_between_members_as_percent_of_their_mean_size": 63.6}, "HSE06 against r²SCAN+rVV10": {"on_each_member's_sign": {"agree": 3, "disagree": 0}, "on_each_pair's_order": {"agree": 2, "disagree": 0, "too_close_to_tell": 1}, "mean_difference": 0.117, "mean_absolute_difference_as_percent_of_the_mean_size": 7.3, "mean_absolute_difference_in_changes_between_members_as_percent_of_their_mean_size": 9.1}}}, {"quantity": "the energy to take off AlX₃(g), in eV", "methods_and_checks": ["r²SCAN+rVV10. Each value is one local removal from the lowest structure that a search found, with ligands from within 5 Å. What stays behind was only relaxed, so a value is an upper bound, and can jump by several eV between members with the atom that was within reach and how well its hole heals. All the methods share those structures, so their agreement doesn't make such a jump a trend in etching. None has been checked against a measurement. RPBE, rev-vdW-DF2 and HSE06 are single points on the r²SCAN+rVV10 structures and lattice, and of those only rev-vdW-DF2 has dispersion. The cell keeps the untreated lattice, so a modified layer can be strained. Energies have no zero-point, thermal or spin–orbit terms, and none is a barrier."], "members": [{"member": "F", "note": "Bonds cut: 3 Al–N and 2 Al–F. It had 1 of its 3 ligands, and took 2 from other atoms.", "r²SCAN+rVV10": 7.57, "RPBE": 5.99, "rev-vdW-DF2": 6.94, "HSE06": 6.98}, {"member": "Cl", "note": "Bonds cut: 3 Al–N and 2 Al–Cl. It had 1 of its 3 ligands, and took 2 from other atoms.", "r²SCAN+rVV10": 7.47, "RPBE": 5.54, "rev-vdW-DF2": 6.94, "HSE06": 6.66}, {"member": "Br", "note": "Bonds cut: 3 Al–N and 2 Al–Br. It had 1 of its 3 ligands, and took 2 from other atoms.", "r²SCAN+rVV10": 7.49, "RPBE": 5.41, "rev-vdW-DF2": 6.95, "HSE06": 6.58}], "agreement": {"margin": 0.03, "all methods": {"on_each_member's_sign": {"agree": 3, "disagree": 0}, "on_each_pair's_order": {"agree": 0, "disagree": 0, "too_close_to_tell": 3}}, "RPBE against r²SCAN+rVV10": {"on_each_member's_sign": {"agree": 3, "disagree": 0}, "on_each_pair's_order": {"agree": 2, "disagree": 0, "too_close_to_tell": 1}, "mean_difference": -1.86, "mean_absolute_difference_as_percent_of_the_mean_size": 24.8, "mean_absolute_difference_in_changes_between_members_as_percent_of_their_mean_size": 500.0}, "rev-vdW-DF2 against r²SCAN+rVV10": {"on_each_member's_sign": {"agree": 3, "disagree": 0}, "on_each_pair's_order": {"agree": 0, "disagree": 0, "too_close_to_tell": 3}, "mean_difference": -0.567, "mean_absolute_difference_as_percent_of_the_mean_size": 7.5, "mean_absolute_difference_in_changes_between_members_as_percent_of_their_mean_size": 100.0}, "HSE06 against r²SCAN+rVV10": {"on_each_member's_sign": {"agree": 3, "disagree": 0}, "on_each_pair's_order": {"agree": 2, "disagree": 0, "too_close_to_tell": 1}, "mean_difference": -0.77, "mean_absolute_difference_as_percent_of_the_mean_size": 10.3, "mean_absolute_difference_in_changes_between_members_as_percent_of_their_mean_size": 320.0}}}, {"quantity": "the energy to take off NH₃(g), in eV", "methods_and_checks": ["r²SCAN+rVV10. Each value is one local removal from the lowest structure that a search found, with ligands from within 5 Å. What stays behind was only relaxed, so a value is an upper bound, and can jump by several eV between members with the atom that was within reach and how well its hole heals. All the methods share those structures, so their agreement doesn't make such a jump a trend in etching. None has been checked against a measurement. RPBE, rev-vdW-DF2 and HSE06 are single points on the r²SCAN+rVV10 structures and lattice, and of those only rev-vdW-DF2 has dispersion. The cell keeps the untreated lattice, so a modified layer can be strained. Energies have no zero-point, thermal or spin–orbit terms, and none is a barrier."], "members": [{"member": "F", "note": "Bonds cut: 3 Al–N and 2 N–H. It had 1 of its 3 ligands, and took 2 from other atoms.", "r²SCAN+rVV10": 6.66, "RPBE": 5.34, "rev-vdW-DF2": 6.2, "HSE06": 6.28}, {"member": "Cl", "note": "Bonds cut: 3 Al–N and 2 N–H. It had 1 of its 3 ligands, and took 2 from other atoms.", "r²SCAN+rVV10": 6.43, "RPBE": 5.13, "rev-vdW-DF2": 6.0, "HSE06": 6.08}, {"member": "Br", "note": "Bonds cut: 3 Al–N and 2 N–H. It had 1 of its 3 ligands, and took 2 from other atoms.", "r²SCAN+rVV10": 6.14, "RPBE": 4.83, "rev-vdW-DF2": 5.7, "HSE06": 5.81}], "agreement": {"margin": 0.03, "all methods": {"on_each_member's_sign": {"agree": 3, "disagree": 0}, "on_each_pair's_order": {"agree": 3, "disagree": 0}}, "RPBE against r²SCAN+rVV10": {"on_each_member's_sign": {"agree": 3, "disagree": 0}, "on_each_pair's_order": {"agree": 3, "disagree": 0}, "mean_difference": -1.31, "mean_absolute_difference_as_percent_of_the_mean_size": 20.4, "mean_absolute_difference_in_changes_between_members_as_percent_of_their_mean_size": 3.8}, "rev-vdW-DF2 against r²SCAN+rVV10": {"on_each_member's_sign": {"agree": 3, "disagree": 0}, "on_each_pair's_order": {"agree": 3, "disagree": 0}, "mean_difference": -0.443, "mean_absolute_difference_as_percent_of_the_mean_size": 6.9, "mean_absolute_difference_in_changes_between_members_as_percent_of_their_mean_size": 5.8}, "HSE06 against r²SCAN+rVV10": {"on_each_member's_sign": {"agree": 3, "disagree": 0}, "on_each_pair's_order": {"agree": 3, "disagree": 0}, "mean_difference": -0.353, "mean_absolute_difference_as_percent_of_the_mean_size": 5.5, "mean_absolute_difference_in_changes_between_members_as_percent_of_their_mean_size": 9.6}}}]}